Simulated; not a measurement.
{"property": "how strain changes a point defect's energies", "host": "germanium", "formula": "Ge", "defect": "Ga on a site of Ge paired with an interstitial H", "symbol": "Ga_Ge–H_i", "method": "Plane-wave PAW DFT, in a supercell of 256 sites with one k-point away from Γ, Gaussian smearing of 0.01 eV and no symmetry, at 0 K and without vibrations, dispersion or spin–orbit coupling. Each charge starts from its own lowest site, structure and spin, which a search of many sites, rebonded shapes and random moves had found in r²SCAN and HSE06, without strain and with an older build. HSE06 relaxed the atoms to 0.005 eV/Å without strain, and to 0.01 at each strain of the series. DD-r²SCAN and r²SCAN each moved the atoms again, without strain. Each method has its own lattice and elastic constants, and its cutoff's middle is 510 eV in HSE06, 570 eV in DD-r²SCAN and 570 eV in r²SCAN. DD-r²SCAN is a dielectric-dependent global hybrid on r²SCAN, whose 5.8% of exact exchange is the inverse of r²SCAN's optical permittivity. Each relaxed cell was searched for lower electronic states. A strained one starts from the unstrained structure and magnetic order, so another form may come lower under strain. Dipoles come from the stress less the perfect supercell's, averaged over the defect's own symmetry.", "known_error": "Against measurements, and as a share of their mean size, HSE06 missed the volumes of 12 dopants in Si, Ge, GaAs and diamond by 20% on average, the pressure shifts of 16 levels in Si, Ge, GaAs and InP by 19%, and the traceless dipoles of 6 defects in Si and diamond by 26%, with every clear sign right. Most of those levels' shifts are largely the band's own. No other host was checked, and so no oxide or nitride.", "definitions": "Strain and stress are positive in tension. The conventional cell's a lies along x and its b in the plane of x and y, and tensors are listed as xx, yy, zz, yz, xz and xy. The elastic dipole is minus the formation energy's slope in the strain, with the atoms' chemical potentials fixed. The relaxation volume is that energy's slope in the pressure, where 1 Å³ is 6.24 meV/GPa. It's the crystal's change of volume at a fixed number of sites. An atom's listed neighbours are only its nearest, and may leave out bonds that are over about a tenth longer. Germanium's gap and conduction edge are taken at L, as in the real crystal, though a method can put Γ lower. Under biaxial strain the crystal is a film on the named plane with a free face, and under uniaxial stress a bar along the named direction with free sides, both by linear elasticity. Slopes are for the printed orientation under each equivalent plane or direction. The series takes at each sign the one that lowers the energy most, as if the defect could turn.", "notes": ["In this host relaxation volumes, and the slopes that follow from them, depend on the supercell's size. In r²SCAN a larger supercell changed 9 of 13 tested states' relaxation volumes in this host by 12 to 36%.", "At a biaxial strain of -2% in HSE06, the charge 0 may have changed its form, as an atom moved 0.34 Å."], "host_crystal": {"space_group": "Fd-3m", "a_b_c_Å": {"HSE06": [5.686, 5.686, 5.686], "DD-r²SCAN": [5.667, 5.667, 5.667], "r²SCAN": [5.676, 5.676, 5.676]}, "volume_per_atom_Å3": {"HSE06": 22.98, "DD-r²SCAN": 22.75, "r²SCAN": 22.86}, "bulk_modulus_GPa": {"HSE06": 72, "DD-r²SCAN": 74, "r²SCAN": 72}, "elastic_constants_in_HSE06_GPa": {"C11": 128, "C12": 44, "C44": 68}, "band_gap_eV": {"HSE06": 0.74, "DD-r²SCAN": 0.67, "r²SCAN": 0.43}, "gap_under_pressure_meV_per_GPa": {"HSE06": 51.2, "DD-r²SCAN": 48.4, "r²SCAN": 46.5}}, "states": [{"charge": 0, "net_spin_μB": 0, "structure_in_HSE06": {"point_group_within_0.04_Å": "3m", "in_words": "One H lies between the sites, with 1 Ge at 1.57 Å and 1 Ga at 1.73 Å. One Ga has 1 H at 1.73 Å and 3 Ge at 2.42 Å, and lies 0.46 Å from a site of Ge, which in the perfect crystal has 4 neighbours at a mean 2.46 Å. The host's other largest moves are Ge by 0.39 Å.", "nearest_atoms_Å": ["H 0.50 0.50 0.50", "Ga -0.50 -0.50 -0.50", "Ge 1.41 1.41 1.41", "Ge 1.21 -1.71 -1.70", "Ge -1.71 1.21 -1.70", "Ge -1.71 -1.71 1.21"]}, "Bader_charges_and_volumes_in_HSE06": "H -0.43 e and 8.0 Å³; Ga +0.49 e and 18.8 Å³", "elastic_dipole_eV": {"HSE06": [5.2, 5.2, 5.2, 1.0, 1.0, 1.0], "DD-r²SCAN": [5.1, 5.1, 5.1, 1.0, 1.0, 1.0], "r²SCAN": [4.9, 4.9, 4.9, 0.9, 0.9, 0.9]}, "relaxation_volume_Å3": {"HSE06": 11.5, "DD-r²SCAN": 11.0, "r²SCAN": 11.0}, "slopes_of_the_formation_energy": {"meV_per_%_of_biaxial_strain": {"(0 0 1), (0 1 0), (1 0 0)": {"HSE06": -68, "DD-r²SCAN": -66, "r²SCAN": -64}}, "meV_per_%_of_strain_under_uniaxial_stress": {"[1 1 0], [0 1 1], [1 0 1]": {"HSE06": -43, "DD-r²SCAN": -42, "r²SCAN": -41}, "[1 -1 0], [1 0 -1], [0 1 -1]": {"HSE06": -23, "DD-r²SCAN": -22, "r²SCAN": -22}}}}], "agreement_of_the_methods": "Each of the defect's volumes and slopes has 3 methods. Of the 4 that aren't close to zero, they agree on every sign, and their range is a median 5% of the largest size.", "series_in_HSE06": {"hydrostatic_pressure": {"volume_change_%": [-1.5, 0.0, 1.5], "pressure_GPa": [1.12, 0.0, -1.04], "band_gap_eV": [0.796, 0.74, 0.686], "charge_0": {"change_in_formation_energy_meV": [79, 0, -77], "mean_distance_from_H_to_its_1_nearest_Ge_Å": [1.57, 1.575, 1.581], "mean_distance_from_Ga_to_its_1_nearest_H_Å": [1.722, 1.732, 1.742]}}, "biaxial_strain_on_(0 0 1)_unless_another_is_named": {"strain_%": [-2.0, -1.0, 0.0, 1.0, 2.0], "stress_GPa": [-3.05, -1.47, 0.0, 1.36, 2.62], "volume_change_per_unit_strain": 1.3, "band_gap_eV": [0.714, 0.735, 0.74, 0.598, 0.45], "charge_0": {"change_in_formation_energy_meV": [126, 65, 0, -69, -139], "mean_distance_from_H_to_its_1_nearest_Ge_Å": [1.574, 1.574, 1.575, 1.58, 1.585], "mean_distance_from_Ga_to_its_1_nearest_H_Å": [1.728, 1.727, 1.732, 1.743, 1.756]}}, "uniaxial_stress_along_[1 1 0]_unless_another_is_named": {"strain_%": [-1.0, 0.0, 1.0], "stress_GPa": [-1.42, 0.0, 1.35], "volume_change_per_unit_strain": 0.64, "band_gap_eV": [0.639, 0.74, 0.615], "charge_0": {"direction": ["[1 -1 0]", null, "[1 1 0]"], "change_in_formation_energy_meV": [23, 0, -45], "mean_distance_from_H_to_its_1_nearest_Ge_Å": [1.576, 1.575, 1.58], "mean_distance_from_Ga_to_its_1_nearest_H_Å": [1.732, 1.732, 1.743]}}}, "run_times": ["HSE06 relaxation and search for lower states of the perfect supercell, in the DFT code (256 atoms): 115 s on one H200.", "HSE06 relaxation and search for lower states, in the DFT code (257 atoms): 134 s on one H100.", "HSE06 relaxations and searches for lower states under strain of the perfect supercell, in the DFT code (256 atoms): 223 s on one H100.", "HSE06 relaxations and searches for lower states under strain of the perfect supercell, in the DFT code, 3 runs (256 atoms): 217 to 415 s each on one H200.", "HSE06 relaxations and searches for lower states under strain, in the DFT code (257 atoms): 1,036 s on one H100.", "DD-r²SCAN relaxation and search for lower states of the perfect supercell, in the DFT code (256 atoms): 132 s on one H200.", "DD-r²SCAN relaxation and search for lower states, in the DFT code (257 atoms): 152 s on one H100.", "r²SCAN relaxation and search for lower states of the perfect supercell, in the DFT code (256 atoms): 295 s on 32 vCPUs (AMD EPYC).", "r²SCAN relaxation and search for lower states, in the DFT code (257 atoms): 705 s on 32 vCPUs (Intel Xeon 6975P-C)."]}